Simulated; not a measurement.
{"property": "how strain changes a point defect's energies", "host": "wurtzite GaN", "formula": "GaN", "defect": "B on a site of Ga paired with Li on a site of Ga", "symbol": "B_Ga–Li_Ga", "method": "Plane-wave PAW DFT, in a supercell of 300 sites with one k-point at Γ, Gaussian smearing of 0.01 eV and no symmetry, at 0 K and without vibrations, dispersion or spin–orbit coupling. Each charge starts from its own lowest site, structure and spin, which a search of many sites, rebonded shapes and random moves had found in r²SCAN and HSE06, without strain and with an older build. HSE06 relaxed the atoms to 0.005 eV/Å without strain, and to 0.01 at each strain of the series. DD-r²SCAN and r²SCAN each moved the atoms again, without strain. Each method has its own lattice and elastic constants, and its cutoff's middle is 510 eV in HSE06, 570 eV in DD-r²SCAN and 570 eV in r²SCAN. DD-r²SCAN is a dielectric-dependent global hybrid on r²SCAN, whose 18.4% of exact exchange is the inverse of r²SCAN's optical permittivity. G₀W₀ gives only the slope of the host's gap, on r²SCAN's orbitals and lattice and among 6×6×2 k-points, and warned that its gap or screening isn't converged. Each relaxed cell was searched for lower electronic states, with an open shell's net spin held. A strained one starts from the unstrained structure and magnetic order, so another form may come lower under strain. Dipoles come from the stress less the perfect supercell's, averaged over the defect's own symmetry. Charged formation energies have Kumagai and Oba's correction, with r²SCAN's static permittivity and its slope in the strain. Their dipoles take the band edge's own slope, in place of the program's estimated offset.", "known_error": "Against measurements, and as a share of their mean size, HSE06 missed the volumes of 12 dopants in Si, Ge, GaAs and diamond by 20% on average, the pressure shifts of 16 levels in Si, Ge, GaAs and InP by 19%, and the traceless dipoles of 6 defects in Si and diamond by 26%, with every clear sign right. Most of those levels' shifts are largely the band's own. No other host was checked, and so no oxide or nitride.", "definitions": "Strain and stress are positive in tension. The conventional cell's a lies along x and its b in the plane of x and y, and tensors are listed as xx, yy, zz, yz, xz and xy. The elastic dipole is minus the formation energy's slope in the strain, with the atoms' chemical potentials fixed. The relaxation volume is that energy's slope in the pressure, where 1 Å³ is 6.24 meV/GPa. It's the crystal's change of volume at a fixed number of sites. An atom's listed neighbours are only its nearest, and may leave out bonds that are over about a tenth longer. A charged defect's values depend on where its electrons go, and have the Fermi level tied to the valence band's top unless they name the conduction band. Where a strain splits either edge, dipoles and slopes take its mean, while the series takes the highest valence state and the lowest conduction one. Under biaxial strain the crystal is a film on the named plane with a free face, and under uniaxial stress a bar along the named direction with free sides, both by linear elasticity. Slopes are for the printed orientation under each equivalent plane or direction. The series takes at each sign the one that lowers the energy most, as if the defect could turn. Each charge is oriented and turned by itself, so the difference of two charges' printed slopes needn't be a level's. The values hold only for the printed form and its copies under the host's symmetry. Any form on an unlike site or along an unlike bond (basal instead of along c, or the reverse) wasn't strained, though it can lie close in energy and have slopes of the other sign.", "notes": ["By the search it can also take the charge 0, +1 and +2, at which it wasn't strained."], "host_crystal": {"space_group": "P6_3mc", "a_b_c_Å": {"HSE06": [3.185, 3.185, 5.178], "DD-r²SCAN": [3.171, 3.171, 5.157], "r²SCAN": [3.184, 3.184, 5.184]}, "volume_per_atom_Å3": {"HSE06": 11.37, "DD-r²SCAN": 11.23, "r²SCAN": 11.38}, "bulk_modulus_GPa": {"HSE06": 199, "DD-r²SCAN": 209, "r²SCAN": 196}, "elastic_constants_in_HSE06_GPa": {"C11": 368, "C12": 134, "C13": 96, "C33": 402, "C44": 101, "C66": 117}, "band_gap_eV": {"HSE06": 3.22, "DD-r²SCAN": 3.81, "r²SCAN": 2.37}, "gap_under_pressure_meV_per_GPa": {"HSE06": 38.6, "DD-r²SCAN": 37.6, "r²SCAN": 35.7, "G₀W₀": 46.2}, "dipole_to_add_per_unit_charge_for_the_conduction_band_in_HSE06_eV": [5.9, 5.9, 11.2, 0.0, 0.0, 0.0]}, "states": [{"charge": -1, "net_spin_μB": 1, "structure_in_HSE06": {"point_group_within_0.04_Å": "1", "in_words": "One Li has 3 N at 1.95 to 1.96 Å, and lies 0.22 Å from a site of Ga, which in the perfect crystal has 4 neighbours at a mean 1.95 Å. One B has 4 N at 1.61 to 1.66 Å, and lies on a site of Ga, which in the perfect crystal has 4 neighbours at a mean 1.95 Å. The host's other largest moves are N by 0.50 Å. The largest moments, in μB, are 0.71 on N.", "nearest_atoms_Å": ["Li 0.90 1.47 0.02", "B -0.90 -1.47 -0.02", "N -1.09 0.00 -0.65", "N 0.47 -2.20 -0.58", "N -2.26 -2.22 -0.59", "N -0.88 -1.42 1.63", "N 2.36 0.42 -0.70", "N 0.72 3.28 -0.70", "N 0.71 1.36 1.97"]}, "Bader_charges_and_volumes_in_HSE06": "Li +0.87 e and 3.1 Å³; B +2.19 e and 2.0 Å³; the perfect host's Ga +1.69 e and 9.1 Å³; the perfect host's N -1.69 e and 13.7 Å³", "elastic_dipole_eV": {"HSE06": [-14.6, -11.7, -12.4, 0.2, -0.2, 1.6], "DD-r²SCAN": [-14.9, -11.9, -12.5, 0.1, -0.2, 1.5], "r²SCAN": [-15.3, -12.3, -12.4, 0.2, -0.3, 1.3]}, "relaxation_volume_Å3": {"HSE06": -10.4, "DD-r²SCAN": -10.0, "r²SCAN": -10.9}, "relaxation_volume_with_the_Fermi_level_at_the_conduction_band_Å3": {"HSE06": -16.6, "DD-r²SCAN": -16.1, "r²SCAN": -16.6}, "slopes_of_the_formation_energy": {"meV_per_%_of_biaxial_strain": {"(0 0 1)": {"HSE06": 204, "DD-r²SCAN": 207, "r²SCAN": 217}}, "meV_per_%_of_strain_under_uniaxial_stress": {"[1 0 0]": {"HSE06": 88, "DD-r²SCAN": 90, "r²SCAN": 93}, "[1 1 0]": {"HSE06": 41, "DD-r²SCAN": 42, "r²SCAN": 49}, "[0 1 0]": {"HSE06": 78, "DD-r²SCAN": 77, "r²SCAN": 78}}}}, {"charge": -2, "net_spin_μB": 0, "structure_in_HSE06": {"point_group_within_0.1_Å": "1", "in_words": "One Li has 4 N at 2.01 to 2.15 Å, and lies on a site of Ga, which in the perfect crystal has 4 neighbours at a mean 1.95 Å. One B has 4 N at 1.55 to 1.71 Å, and lies on a site of Ga, which in the perfect crystal has 4 neighbours at a mean 1.95 Å. The host's other largest moves are N by 0.38 Å.", "nearest_atoms_Å": ["Li -0.81 -1.34 0.01", "B 0.81 1.34 -0.01", "N 0.87 -0.11 -0.55", "N 2.17 2.20 -0.54", "N -0.58 2.16 -0.55", "N 0.79 1.37 1.69", "N -2.48 -0.45 -0.65", "N -0.82 -1.40 2.04", "N -0.81 -3.30 -0.64"]}, "Bader_charges_and_volumes_in_HSE06": "Li +0.87 e and 3.0 Å³; B +2.18 e and 2.1 Å³", "elastic_dipole_eV": {"HSE06": [-15.8, -14.6, -12.1, -0.5, 0.2, 2.0], "DD-r²SCAN": [-16.0, -14.8, -12.1, -0.6, 0.2, 2.1], "r²SCAN": [-16.1, -14.9, -11.8, -0.5, 0.2, 2.0]}, "relaxation_volume_Å3": {"HSE06": -11.4, "DD-r²SCAN": -11.0, "r²SCAN": -11.6}, "relaxation_volume_with_the_Fermi_level_at_the_conduction_band_Å3": {"HSE06": -23.8, "DD-r²SCAN": -23.0, "r²SCAN": -23.1}, "slopes_of_the_formation_energy": {"meV_per_%_of_biaxial_strain": {"(0 0 1)": {"HSE06": 246, "DD-r²SCAN": 250, "r²SCAN": 254}}, "meV_per_%_of_strain_under_uniaxial_stress": {"[1 0 0]": {"HSE06": 92, "DD-r²SCAN": 92, "r²SCAN": 93}, "[1 1 0]": {"HSE06": 56, "DD-r²SCAN": 56, "r²SCAN": 59}, "[0 1 0]": {"HSE06": 103, "DD-r²SCAN": 104, "r²SCAN": 105}}}}], "levels": [{"transition": "(-1/-2)", "above_the_valence_band_eV": {"HSE06": 1.42, "DD-r²SCAN": 1.68, "r²SCAN": 0.91}, "growth_of_its_distance_from_the_valence_band_meV_per_GPa": {"HSE06": -6, "DD-r²SCAN": -6, "r²SCAN": -5}, "growth_of_its_distance_from_the_conduction_band_meV_per_GPa": {"HSE06": 45, "DD-r²SCAN": 43, "r²SCAN": 40}}], "agreement_of_the_methods": "Each of the defect's volumes and slopes has 3 methods. Of the 14 that aren't close to zero, they agree on every sign, and their range is a median 5% of the largest size. They agree on the order of the charges' volumes.", "series_in_HSE06": {"hydrostatic_pressure": {"volume_change_%": [-1.5, 0.0, 1.5], "pressure_GPa": [3.09, 0.0, -2.88], "band_gap_eV": [3.341, 3.225, 3.11], "charge_-1": {"change_in_formation_energy_meV": [-204, 0, 185], "mean_distance_from_Li_to_its_3_nearest_N_Å": [1.94, 1.955, 1.97], "mean_distance_from_B_to_its_4_nearest_N_Å": [1.632, 1.64, 1.649]}, "charge_-2": {"change_in_formation_energy_meV": [-223, 0, 203], "mean_distance_from_Li_to_its_4_nearest_N_Å": [2.044, 2.064, 2.084], "mean_distance_from_B_to_its_4_nearest_N_Å": [1.652, 1.662, 1.671]}, "(-1/-2)_above_the_valence_band_eV": [1.396, 1.416, 1.434]}, "biaxial_strain_on_(0 0 1)": {"strain_%": [-2.0, -1.0, 0.0, 1.0, 2.0], "stress_GPa": [-9.77, -4.71, 0.0, 4.37, 8.4], "volume_change_per_unit_strain": 1.52, "band_gap_eV": [3.321, 3.282, 3.225, 3.094, 2.944], "rise_of_the_valence_top_beyond_its_mean_slope_meV": [15, 4, 0, 62, 137], "charge_-1": {"change_in_formation_energy_meV": [-491, -225, 0, 126, 206], "mean_distance_from_Li_to_its_3_nearest_N_Å": [1.929, 1.942, 1.955, 1.968, 1.982], "mean_distance_from_B_to_its_4_nearest_N_Å": [1.626, 1.633, 1.64, 1.648, 1.655]}, "charge_-2": {"change_in_formation_energy_meV": [-583, -269, 0, 107, 157], "mean_distance_from_Li_to_its_4_nearest_N_Å": [2.019, 2.041, 2.064, 2.088, 2.113], "mean_distance_from_B_to_its_4_nearest_N_Å": [1.645, 1.653, 1.662, 1.67, 1.68]}, "(-1/-2)_above_the_valence_band_eV": [1.324, 1.371, 1.416, 1.397, 1.367]}, "uniaxial_stress_along_[1 0 0]_unless_another_is_named": {"strain_%": [-1.0, 0.0, 1.0], "stress_GPa": [-3.15, 0.0, 3.02], "volume_change_per_unit_strain": 0.52, "band_gap_eV": [3.206, 3.225, 3.166], "rise_of_the_valence_top_beyond_its_mean_slope_meV": [39, 0, 36], "charge_-1": {"direction": ["[1 0 0]", null, "[1 1 0]"], "change_in_formation_energy_meV": [-133, 0, 1], "mean_distance_from_Li_to_its_3_nearest_N_Å": [1.952, 1.955, 1.957], "mean_distance_from_B_to_its_4_nearest_N_Å": [1.638, 1.64, 1.642]}, "charge_-2": {"direction": ["[0 1 0]", null, "[1 1 0]"], "change_in_formation_energy_meV": [-184, 0, -19], "mean_distance_from_Li_to_its_4_nearest_N_Å": [2.057, 2.064, 2.074], "mean_distance_from_B_to_its_4_nearest_N_Å": [1.659, 1.662, 1.663]}, "(-1/-2)_above_the_valence_band_eV": [1.365, 1.416, 1.396]}}, "run_times": ["HSE06 relaxation and search for lower states of the perfect supercell, in the DFT code (300 atoms): 44 s on one H100.", "HSE06 relaxation and search for lower states, in the DFT code, 2 runs (300 atoms): 50 s each on one H100.", "HSE06 relaxations and searches for lower states under strain of the perfect supercell, in the DFT code, 5 runs (300 atoms): 83 to 145 s each on one H200.", "HSE06 relaxations and searches for lower states under strain, in the DFT code, 2 runs (300 atoms): 319 to 328 s each on one H100.", "DD-r²SCAN relaxation and search for lower states of the perfect supercell, in the DFT code (300 atoms): 58 s on one H200.", "DD-r²SCAN relaxation and search for lower states, in the DFT code, 2 runs (300 atoms): 60 to 66 s each on one H100.", "r²SCAN relaxation and search for lower states of the perfect supercell, in the DFT code (300 atoms): 103 s on 32 vCPUs (AMD EPYC).", "r²SCAN relaxation and search for lower states, in the DFT code, 2 runs (300 atoms): 81 to 435 s each on 32 vCPUs (AMD EPYC, Intel Xeon)."]}